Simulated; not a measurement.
{"material": "Pbcn Mo₂C(010) on P4₂/mnm SnO₂(100)", "family": "metals on semiconductors and insulators", "design": {"substrate": "SnO2", "film": "Mo2C", "fit": 1}, "method": "One abrupt interface between two stoichiometric slabs in vacuum, at 0 K, with the film strained to the substrate. Indices are on the axes of each space group's standard setting. Each crystal was relaxed beforehand in r²SCAN+rVV10 in VASP. The learned potential PET-MAD ranked its faces and endings, and with D3 chose the arrangement, and but for magnetic metals and some other magnets set the film's thinning and inner displacements and each slab's far face, which DFT holds as they are. r²SCAN+rVV10 in our DFT code (PAW, 480 eV, dipole correction) relaxed up to 6 Å on each side of the interface, and the same atoms of each slab alone, for up to three pairs of endings. The values are those of the pair with the highest work of separation less the cost of its two cuts, which is the potential's less what the bare slabs gain in DFT. Band edges are those of the unstrained bulk crystals in HSE06, plus any spin–orbit shift from r²SCAN in VASP, lined up by the atoms' potentials in each slab's middle, and followed to the interface along any field there.", "check_against_measurements": {"summary": "The barriers were compared with published measurements on 249 pairs, whatever face was measured and with a pair's two barriers related by its measured gap, and were 0.45 eV off for electrons and 0.53 for holes (root mean square), with the largest misses on wide gaps. Their differences between two substrates under one metal beat predicting none, though for electrons only narrowly without the gaps of over 5 eV, but those between two metals on one substrate didn't: they were 0.44 eV off against 0.38, though 70% of those measured at 0.2 eV or more had the right sign. The works were compared with those of 62 pairs, mostly from liquid drops on ceramics or glass and then raised by 28% (the median by which the solid metals' calculated surface energies exceed their liquids' measured surface tensions), and were 0.76 J/m² too high on average, most of all on nitrides, SiC and diamond, and their differences were worse than predicting none (1.04 against 0.54 J/m²). The dipole is unchecked. Where two metals' barriers were calculated to differ by 0.65 eV or more, the measured difference was typically a third of that, so a ranking of metals is the calculation's, and may not hold in real contacts. The 25 electron barriers that were calculated at 0.6 eV or less, with 1.5 eV or more for holes, were 0.5 eV too low on average. About a fifth of the library was added after this comparison: most of its magnets, ordered alloys and semimetals, every crystal of over 24 atoms, and those with Pr, Nd or a noble gas. Eleven electron barriers with those metals, seven of them Cr's, were then 0.77 eV off, or 0.43 without Cr on BN, which was 2.2 eV too low. Three more were stopped unfinished.", "properties": {"electron barrier": {"bar": "missed, with an error in a change of substrate of 0.63 eV, against a bar of 0.40 and 1.31 for predicting no change", "least_change_taken_as_resolved": "0.65 eV"}, "hole barrier": {"bar": "missed, with an error in a change of substrate of 0.80 eV, against a bar of 0.40 and 1.71 for predicting no change", "least_change_taken_as_resolved": "0.8 eV"}}, "failed": {"a barrier's change between two metals on one substrate": "an error of 0.44 eV, against a bar of 0.40 and 0.38 for predicting no change", "work of separation": "an error in a change of 1.04 J/m², against a bar of 0.45 and 0.54 for predicting no change"}}, "known_limit": "Against measurements of liquid metals on crystals with a gap, this method's works of separation did worse than predicting no change. They are those of ideal, clean faces, and can be many times the measured ones, above all on diamond, SiC and nitrides.", "warnings": ["Nothing tests how far the two crystals would react in time, or whether this interface could be grown. Other faces, endings or oxygen contents can give very different values."], "caution": "Some of these results are doubtful; see the notes after them.", "substrate": {"formula": "SnO2", "space_group": "P4_2/mnm", "lattice_lengths_A": [4.752, 4.752, 3.205], "face": "(100)", "cells_in_the_ending": 1, "outer_planes_before_relaxing": "O, Sn at 0.9 Å, O at 1.8 Å, O at 2.4 Å", "on_the_relaxed_bare_face": "each element's outermost atom lies at a depth of 0.0 Å for O and 1.0 Å for Sn", "hse06_gap_eV": 2.85, "r2scan_rvv10_gap_without_spin_orbit_coupling_eV": 1.75, "spin_orbit_coupling_included": true, "bare_ionisation_energy_eV": 9.29, "bare_electron_affinity_eV": 6.43}, "film": {"formula": "Mo2C", "space_group": "Pbcn", "lattice_lengths_A": [4.721, 6.046, 5.207], "face": "(010)", "cells_in_the_ending": 1, "outer_planes_before_relaxing": "Mo₂C, Mo₂C at 1.5 Å", "on_the_relaxed_bare_face": "each element's outermost atom lies at a depth of 0.0 Å for C and 0.2 Å for Mo", "note": "The lattice lengths are the unstrained crystal's, and the bare levels the strained film's.", "bare_work_function_eV": 4.42}, "fit": "3 cells of Mo₂C(010) on 5 of SnO₂(100), with [100] along [010], in 76.1 Å² and 192 atoms; the film is strained by +2.6% and +0.7% in the plane and −1.6% along its normal", "values": {"electron_barrier_eV": -0.38, "hole_barrier_eV": 3.23, "work_of_separation_J_per_m2": 3.0, "shortest_distance_across_A": 1.91, "interface_dipole_eV": -1.64}, "standard_errors": {"work_of_separation_J_per_m2": 0.17, "electron_barrier_eV": 0.38, "hole_barrier_eV": 0.38, "interface_dipole_eV": 0.43, "shortest_distance_across_A": 0.06}, "definitions": {"electron_barrier_eV": "The substrate's conduction edge less the Fermi level.", "hole_barrier_eV": "The Fermi level less the substrate's valence edge.", "work_of_separation_J_per_m2": "The energy to part the interface into two relaxed slabs, with the film still strained.", "shortest_distance_across_A": "The shortest distance between an atom of the substrate and one of the film.", "interface_dipole_eV": "How far joining raises the film's levels against the substrate's, from where a common vacuum level puts them.", "standard_errors": "Rough allowances for tied endings, a field in a slab, charge in r²SCAN's bands or a semimetal's gap on the k-mesh. They aren't statistical, and leave out the method's own error."}, "search": ["the learned potential PET-MAD, with D3's dispersion, relaxed 32 placings of 2 pairs of endings, and has a work of separation of 2.75 J/m² for this one", "SnO₂ ends, before relaxing and in one cell of its face, in O, Sn at 0.9 Å, O at 1.8 Å, O at 2.4 Å", "Mo₂C ends, before relaxing and in one cell of its face, in Mo₂C, Mo₂C at 1.5 Å"], "other_endings": ["in the same DFT with Mo₂C ending in another arrangement of the same planes, which ranks 0.26 J/m² behind: electron barrier −0.21 eV, hole barrier 3.06 eV, dipole −2.04 eV and work of separation 2.66 J/m², with a bare work function of 4.18 eV for Mo₂C and Mo–O nearest across (its joined cell's furthest atom, of O, moved 0.97 Å; less sure, for charge in r²SCAN's own bands, a negative barrier and the start of a reaction or of mixing)", "another pair of endings ties with the first, in this ranking or in the potential's alone, so its values could have come first"], "bonding": "shortest distance across 1.91 Å (Mo–O, the film's atom first); contacts within 1.17 times their covalent radii and 0.7 Å of both atoms' shortest: Mo–O 10.5 per nm² at 1.91–2.27 Å", "structure": {"cell_A": [[0.0, 4.752, 0.0], [-16.024, 0.0, 0.0], [0.0, 0.0, 44.8]], "symbols": "O Sn O O Sn O O Sn O O Sn O O Sn O O Sn O O Sn O O Sn O O Sn O O Sn O O Sn O O Sn O O Sn O O Sn O O Sn O O Sn O O Sn O O Sn O O Sn O O Sn O O Sn O O Sn O O Sn O O Sn O O Sn O O Sn O O Sn O O Sn O O Sn O O Sn O O Sn O O Sn O O Sn O O Sn O O Sn O O Sn O O Sn O O Sn O O Sn O O Sn O Mo Mo C C Mo Mo Mo Mo C C Mo Mo Mo Mo C C Mo Mo Mo Mo C C Mo Mo Mo Mo C C Mo Mo Mo Mo C C Mo Mo Mo Mo C C Mo Mo Mo Mo C C Mo Mo Mo Mo C C Mo Mo Mo Mo C C Mo Mo Mo Mo C C Mo Mo Mo Mo C C Mo Mo", "substrate_atoms": 120, "positions_from_the_learned_potential_A": [[-12.82, 1.73, 7.01], [-11.22, 2.32, 8.04], [-12.82, 3.43, 8.9], [-11.22, 0.97, 9.56], [-12.82, 0.01, 10.44], [-11.22, 3.82, 11.35], [-12.82, 1.45, 11.9], [-11.22, 2.38, 12.81], [-12.82, 3.3, 13.74], [-11.22, 0.92, 14.27], [-12.82, 0.0, 15.19], [-11.22, 3.83, 16.11], [-12.82, 1.45, 16.64], [-11.22, 2.38, 17.57], [-12.82, 3.3, 18.49], [-11.22, 0.92, 19.02], [-12.82, 0.0, 19.94], [-11.22, 3.88, 20.91], [-12.81, 1.49, 21.4], [-11.23, 2.42, 22.31], [-12.8, 3.27, 23.36], [-11.27, 0.98, 23.79], [-12.8, 0.0, 24.8], [-10.48, 3.98, 25.85], [-9.62, 1.73, 7.01], [-8.01, 2.32, 8.04], [-9.61, 3.43, 8.9], [-8.01, 0.97, 9.56], [-9.62, 0.01, 10.44], [-8.01, 3.82, 11.35], [-9.61, 1.45, 11.9], [-8.01, 2.38, 12.81], [-9.61, 3.3, 13.74], [-8.01, 0.92, 14.27], [-9.61, 0.0, 15.19], [-8.01, 3.83, 16.11], [-9.61, 1.45, 16.64], [-8.01, 2.38, 17.57], [-9.61, 3.3, 18.49], [-8.01, 0.92, 19.02], [-9.61, 0.0, 19.94], [-8.01, 3.87, 20.88], [-9.63, 1.46, 21.43], [-8.0, 2.42, 22.28], [-9.59, 3.29, 23.3], [-7.91, 0.85, 23.57], [-9.56, 0.28, 24.47], [-8.93, 1.69, 25.97], [-6.41, 1.73, 7.01], [-4.81, 2.32, 8.04], [-6.41, 3.43, 8.9], [-4.81, 0.97, 9.56], [-6.41, 0.01, 10.44], [-4.81, 3.82, 11.35], [-6.41, 1.45, 11.9], [-4.81, 2.38, 12.81], [-6.41, 3.3, 13.74], [-4.81, 0.92, 14.27], [-6.41, 0.0, 15.19], [-4.81, 3.83, 16.11], [-6.41, 1.45, 16.64], [-4.81, 2.38, 17.57], [-6.41, 3.3, 18.49], [-4.81, 0.92, 19.02], [-6.41, 0.0, 19.94], [-4.81, 3.85, 20.92], [-6.4, 1.5, 21.36], [-4.85, 2.37, 22.32], [-6.42, 3.28, 23.32], [-4.93, 0.98, 23.89], [-6.47, 4.64, 24.89], [-4.7, 3.66, 25.51], [-3.21, 1.73, 7.01], [-1.6, 2.32, 8.04], [-3.2, 3.43, 8.9], [-1.6, 0.97, 9.56], [-3.21, 0.01, 10.44], [-1.6, 3.82, 11.35], [-3.2, 1.45, 11.9], [-1.6, 2.38, 12.81], [-3.2, 3.3, 13.74], [-1.6, 0.92, 14.27], [-3.2, 0.0, 15.19], [-1.6, 3.83, 16.11], [-3.2, 1.45, 16.64], [-1.6, 2.38, 17.57], [-3.2, 3.3, 18.49], [-1.6, 0.92, 19.02], [-3.2, 0.0, 19.94], [-1.61, 3.83, 20.9], [-3.22, 1.36, 21.51], [-1.57, 2.32, 22.28], [-3.18, 3.19, 23.25], [-1.57, 0.9, 23.85], [-3.28, 0.02, 24.44], [-2.41, 4.42, 26.2], [-0.0, 1.73, 7.01], [-14.42, 2.32, 8.04], [-16.02, 3.43, 8.9], [-14.42, 0.97, 9.56], [-0.0, 0.01, 10.44], [-14.42, 3.82, 11.35], [-16.02, 1.45, 11.9], [-14.42, 2.38, 12.81], [0.0, 3.3, 13.74], [-14.42, 0.92, 14.27], [0.0, 0.0, 15.19], [-14.42, 3.83, 16.11], [0.0, 1.45, 16.64], [-14.42, 2.38, 17.57], [0.0, 3.3, 18.49], [-14.42, 0.92, 19.02], [0.0, 0.0, 19.94], [-14.42, 3.84, 20.92], [-16.01, 1.44, 21.4], [-14.41, 2.36, 22.35], [-0.02, 3.21, 23.31], [-14.42, 0.79, 23.71], [-15.96, 4.66, 24.8], [-14.11, 2.23, 26.01], [-5.12, 1.12, 37.58], [-6.97, 3.04, 37.58], [-8.71, 2.08, 37.79], [-6.05, 4.45, 36.32], [-7.78, 0.91, 36.24], [-9.65, 3.25, 36.24], [-6.97, 3.25, 34.81], [-5.12, 0.91, 34.81], [-8.72, 4.46, 34.78], [-6.04, 2.08, 33.29], [-9.64, 3.29, 33.29], [-7.78, 0.87, 33.29], [-5.13, 0.87, 31.83], [-6.97, 3.26, 31.81], [-8.71, 2.07, 31.81], [-6.06, 4.44, 30.33], [-7.82, 0.9, 30.25], [-9.62, 3.22, 30.26], [-6.98, 3.22, 28.86], [-5.07, 0.93, 28.96], [-8.75, 4.4, 28.66], [-5.95, 2.03, 27.41], [-9.68, 3.0, 27.33], [-7.7, 1.03, 27.37], [-15.8, 1.12, 37.58], [-1.62, 3.04, 37.58], [-3.37, 2.08, 37.79], [-0.7, 4.45, 36.32], [-2.44, 0.91, 36.24], [-4.31, 3.25, 36.24], [-1.63, 3.25, 34.81], [-15.8, 0.91, 34.81], [-3.37, 4.46, 34.78], [-0.7, 2.08, 33.29], [-4.3, 3.29, 33.29], [-2.44, 0.87, 33.29], [-15.78, 0.88, 31.86], [-1.63, 3.28, 31.85], [-3.38, 2.08, 31.85], [-0.69, 4.5, 30.41], [-2.47, 0.93, 30.33], [-4.32, 3.23, 30.33], [-1.63, 3.28, 29.04], [-15.81, 0.98, 28.96], [-3.4, 4.38, 28.82], [-0.77, 2.14, 27.46], [-4.18, 3.1, 27.32], [-2.45, 1.06, 27.55], [-10.46, 1.12, 37.58], [-12.31, 3.04, 37.58], [-14.06, 2.08, 37.79], [-11.39, 4.45, 36.32], [-13.12, 0.91, 36.24], [-14.99, 3.25, 36.24], [-12.31, 3.25, 34.81], [-10.46, 0.91, 34.81], [-14.06, 4.46, 34.78], [-11.38, 2.08, 33.29], [-14.98, 3.29, 33.29], [-13.13, 0.87, 33.29], [-10.45, 0.87, 31.84], [-12.31, 3.29, 31.84], [-14.05, 2.09, 31.83], [-11.39, 4.44, 30.37], [-13.15, 0.93, 30.3], [-14.95, 3.27, 30.3], [-12.33, 3.22, 28.95], [-10.43, 0.91, 28.97], [-14.06, 4.47, 28.75], [-11.44, 1.97, 27.5], [-15.04, 3.14, 27.4], [-13.23, 1.12, 27.38]], "relaxed_positions_A": [[-12.82, 1.73, 7.01], [-11.22, 2.32, 8.04], [-12.82, 3.43, 8.9], [-11.22, 0.97, 9.56], [-12.82, 0.01, 10.44], [-11.22, 3.82, 11.35], [-12.82, 1.45, 11.9], [-11.22, 2.38, 12.81], [-12.82, 3.3, 13.74], [-11.22, 0.92, 14.27], [-12.82, 0.0, 15.19], [-11.22, 3.83, 16.11], [-12.82, 1.45, 16.64], [-11.22, 2.38, 17.57], [-12.82, 3.3, 18.49], [-11.22, 0.92, 19.02], [-12.82, 0.0, 19.94], [-11.22, 3.86, 20.88], [-12.81, 1.49, 21.37], [-11.22, 2.41, 22.3], [-12.79, 3.25, 23.36], [-11.25, 0.96, 23.73], [-12.7, -0.07, 24.84], [-10.68, 3.97, 25.69], [-9.62, 1.73, 7.01], [-8.01, 2.32, 8.04], [-9.61, 3.43, 8.9], [-8.01, 0.97, 9.56], [-9.62, 0.01, 10.44], [-8.01, 3.82, 11.35], [-9.61, 1.45, 11.9], [-8.01, 2.38, 12.81], [-9.61, 3.3, 13.74], [-8.01, 0.92, 14.27], [-9.61, 0.0, 15.19], [-8.01, 3.83, 16.11], [-9.61, 1.45, 16.64], [-8.01, 2.38, 17.57], [-9.61, 3.3, 18.49], [-8.01, 0.92, 19.02], [-9.61, 0.0, 19.94], [-8.01, 3.85, 20.84], [-9.63, 1.47, 21.38], [-8.0, 2.41, 22.26], [-9.58, 3.3, 23.23], [-7.92, 0.83, 23.52], [-9.55, 0.23, 24.46], [-8.99, 1.74, 25.86], [-6.41, 1.73, 7.01], [-4.81, 2.32, 8.04], [-6.41, 3.43, 8.9], [-4.81, 0.97, 9.56], [-6.41, 0.01, 10.44], [-4.81, 3.82, 11.35], [-6.41, 1.45, 11.9], [-4.81, 2.38, 12.81], [-6.41, 3.3, 13.74], [-4.81, 0.92, 14.27], [-6.41, 0.0, 15.19], [-4.81, 3.83, 16.11], [-6.41, 1.45, 16.64], [-4.81, 2.38, 17.57], [-6.41, 3.3, 18.49], [-4.81, 0.92, 19.02], [-6.41, 0.0, 19.94], [-4.8, 3.84, 20.9], [-6.39, 1.51, 21.33], [-4.84, 2.38, 22.33], [-6.44, 3.29, 23.29], [-4.93, 0.98, 23.85], [-6.49, 4.67, 24.88], [-4.79, 3.67, 25.45], [-3.21, 1.73, 7.01], [-1.6, 2.32, 8.04], [-3.2, 3.43, 8.9], [-1.6, 0.97, 9.56], [-3.21, 0.01, 10.44], [-1.6, 3.82, 11.35], [-3.2, 1.45, 11.9], [-1.6, 2.38, 12.81], [-3.2, 3.3, 13.74], [-1.6, 0.92, 14.27], [-3.2, 0.0, 15.19], [-1.6, 3.83, 16.11], [-3.2, 1.45, 16.64], [-1.6, 2.38, 17.57], [-3.2, 3.3, 18.49], [-1.6, 0.92, 19.02], [-3.2, 0.0, 19.94], [-1.61, 3.82, 20.88], [-3.22, 1.39, 21.48], [-1.57, 2.33, 22.3], [-3.18, 3.24, 23.23], [-1.58, 0.88, 23.86], [-3.3, 0.03, 24.49], [-2.51, 4.21, 26.23], [-0.0, 1.73, 7.01], [-14.42, 2.32, 8.04], [-16.02, 3.43, 8.9], [-14.42, 0.97, 9.56], [-0.0, 0.01, 10.44], [-14.42, 3.82, 11.35], [-16.02, 1.45, 11.9], [-14.42, 2.38, 12.81], [0.0, 3.3, 13.74], [-14.42, 0.92, 14.27], [0.0, 0.0, 15.19], [-14.42, 3.83, 16.11], [0.0, 1.45, 16.64], [-14.42, 2.38, 17.57], [0.0, 3.3, 18.49], [-14.42, 0.92, 19.02], [0.0, 0.0, 19.94], [-14.42, 3.82, 20.9], [-16.02, 1.44, 21.39], [-14.41, 2.34, 22.37], [-0.01, 3.2, 23.32], [-14.4, 0.75, 23.67], [-15.93, 4.69, 24.79], [-14.2, 2.18, 25.92], [-5.19, 1.09, 37.53], [-7.03, 3.01, 37.53], [-8.78, 2.05, 37.74], [-6.11, 4.43, 36.27], [-7.85, 0.88, 36.19], [-9.71, 3.22, 36.19], [-7.04, 3.22, 34.76], [-5.18, 0.88, 34.76], [-8.78, 4.43, 34.72], [-6.11, 2.05, 33.24], [-9.7, 3.26, 33.24], [-7.85, 0.84, 33.24], [-5.2, 0.84, 31.76], [-7.03, 3.23, 31.73], [-8.77, 2.04, 31.75], [-6.13, 4.42, 30.26], [-7.87, 0.87, 30.17], [-9.66, 3.22, 30.19], [-7.02, 3.24, 28.75], [-5.14, 0.88, 28.83], [-8.82, 4.39, 28.56], [-6.0, 2.0, 27.29], [-9.79, 2.97, 27.26], [-7.77, 1.03, 27.28], [-15.87, 1.09, 37.53], [-1.69, 3.01, 37.53], [-3.44, 2.05, 37.74], [-0.77, 4.43, 36.27], [-2.5, 0.88, 36.19], [-4.37, 3.22, 36.19], [-1.69, 3.22, 34.76], [-15.87, 0.88, 34.76], [-3.44, 4.43, 34.72], [-0.77, 2.05, 33.24], [-4.36, 3.26, 33.24], [-2.51, 0.84, 33.24], [-15.86, 0.86, 31.77], [-1.69, 3.26, 31.79], [-3.45, 2.05, 31.79], [-0.76, 4.44, 30.33], [-2.53, 0.9, 30.26], [-4.38, 3.2, 30.25], [-1.68, 3.24, 28.92], [-15.88, 0.92, 28.88], [-3.46, 4.34, 28.78], [-0.81, 2.08, 27.32], [-4.18, 3.05, 27.25], [-2.47, 1.0, 27.5], [-10.53, 1.09, 37.53], [-12.37, 3.01, 37.53], [-14.12, 2.05, 37.74], [-11.45, 4.43, 36.27], [-13.19, 0.88, 36.19], [-15.05, 3.22, 36.19], [-12.38, 3.22, 34.76], [-10.52, 0.88, 34.76], [-14.12, 4.43, 34.72], [-11.45, 2.05, 33.24], [-15.05, 3.26, 33.24], [-13.19, 0.84, 33.24], [-10.51, 0.85, 31.76], [-12.37, 3.25, 31.77], [-14.11, 2.06, 31.77], [-11.44, 4.42, 30.31], [-13.21, 0.88, 30.23], [-15.02, 3.24, 30.23], [-12.36, 3.22, 28.86], [-10.52, 0.87, 28.86], [-14.12, 4.45, 28.65], [-11.51, 1.96, 27.34], [-15.11, 3.12, 27.32], [-13.29, 1.12, 27.3]], "largest_force_eV_per_A": 0.068}, "notes_on_the_results": {"warnings": ["The Fermi level has reached r²SCAN's own conduction band, whose carriers hold it back, so the barriers are less sure. The edges are read just behind the relaxed atoms.", "A negative barrier's size isn't reliable, since the edges were corrected after the charge had settled, and the k-mesh misses the band's extremum. It means that there is little or no barrier, and that the other is about the gap.", "The joined cell has rearranged, moving an atom of O in SnO₂ by 2.3 Å, and another search could end elsewhere.", "The crystals have begun to react or mix, and the values include that. These atoms have lost at least half of their shortest bonds to their own crystal, and are bonded to the other: 3 O of SnO₂ (from Sn to Mo)."]}, "run_times": ["structure search with the learned potential PET-MAD and D3 (192 atoms): 453 s on 16 vCPUs (Intel Xeon).", "r²SCAN+rVV10 potentials and edges of a bulk crystal in our DFT code (6 atoms): 6 s on 16 vCPUs (Intel Xeon).", "HSE06 band edges of a bulk crystal in our DFT code (6 atoms): 5 s on 16 vCPUs (AMD EPYC).", "r²SCAN+rVV10 relaxation of a slab in our DFT code, 6 runs (72 to 192 atoms): 141 to 3,422 s each on 16 vCPUs (AMD EPYC, Intel Xeon).", "r²SCAN+rVV10 single point of a slab in our DFT code, 2 runs (192 atoms): 210 to 296 s each on 60 vCPUs (AMD EPYC, Intel Xeon).", "r²SCAN+rVV10 single point of a slab in our DFT code, 3 runs (72 to 120 atoms): 77 to 148 s each on 16 vCPUs (AMD EPYC, Intel Xeon)."]}